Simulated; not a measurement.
{"material": "I4/mmm WSi₂(001) on C222₁ Y₃TaO₇(010)", "family": "metals on semiconductors and insulators", "design": {"substrate": "Y3TaO7", "film": "WSi2", "fit": 1}, "method": "One abrupt interface between two stoichiometric slabs in vacuum, at 0 K, with the film strained to the substrate. Indices are on the axes of each space group's standard setting. Each crystal was relaxed beforehand in r²SCAN+rVV10 in VASP. The learned potential PET-MAD ranked its faces and endings, and with D3 chose the arrangement, and but for magnetic metals and some other magnets set the film's thinning and inner displacements and each slab's far face, which DFT holds as they are. r²SCAN+rVV10 in our DFT code (PAW, 480 eV, dipole correction) relaxed up to 6 Å on each side of the interface, and the same atoms of each slab alone, for up to three pairs of endings. The values are those of the pair with the highest work of separation less the cost of its two cuts, which is the potential's less what the bare slabs gain in DFT. Band edges are those of the unstrained bulk crystals in HSE06, plus any spin–orbit shift from r²SCAN in VASP, lined up by the atoms' potentials in each slab's middle, and followed to the interface along any field there.", "check_against_measurements": {"summary": "The barriers were compared with published measurements on 249 pairs, whatever face was measured and with a pair's two barriers related by its measured gap, and were 0.45 eV off for electrons and 0.53 for holes (root mean square), with the largest misses on wide gaps. Their differences between two substrates under one metal beat predicting none, though for electrons only narrowly without the gaps of over 5 eV, but those between two metals on one substrate didn't: they were 0.44 eV off against 0.38, though 70% of those measured at 0.2 eV or more had the right sign. The works were compared with those of 62 pairs, mostly from liquid drops on ceramics or glass and then raised by 28% (the median by which the solid metals' calculated surface energies exceed their liquids' measured surface tensions), and were 0.76 J/m² too high on average, most of all on nitrides, SiC and diamond, and their differences were worse than predicting none (1.04 against 0.54 J/m²). The dipole is unchecked. Where two metals' barriers were calculated to differ by 0.65 eV or more, the measured difference was typically a third of that, so a ranking of metals is the calculation's, and may not hold in real contacts. The 25 electron barriers that were calculated at 0.6 eV or less, with 1.5 eV or more for holes, were 0.5 eV too low on average. About a fifth of the library was added after this comparison: most of its magnets, ordered alloys and semimetals, every crystal of over 24 atoms, and those with Pr, Nd or a noble gas. Eleven electron barriers with those metals, seven of them Cr's, were then 0.77 eV off, or 0.43 without Cr on BN, which was 2.2 eV too low. Three more were stopped unfinished.", "properties": {"electron barrier": {"bar": "missed, with an error in a change of substrate of 0.63 eV, against a bar of 0.40 and 1.31 for predicting no change", "least_change_taken_as_resolved": "0.65 eV"}, "hole barrier": {"bar": "missed, with an error in a change of substrate of 0.80 eV, against a bar of 0.40 and 1.71 for predicting no change", "least_change_taken_as_resolved": "0.8 eV"}}, "failed": {"a barrier's change between two metals on one substrate": "an error of 0.44 eV, against a bar of 0.40 and 0.38 for predicting no change", "work of separation": "an error in a change of 1.04 J/m², against a bar of 0.45 and 0.54 for predicting no change"}}, "known_limit": "Against measurements of liquid metals on crystals with a gap, this method's works of separation did worse than predicting no change. They are those of ideal, clean faces, and can be many times the measured ones, above all on diamond, SiC and nitrides.", "warnings": ["Nothing tests how far the two crystals would react in time, or whether this interface could be grown. Other faces, endings or oxygen contents can give very different values."], "caution": "Some of these results are doubtful; see the notes after them.", "substrate": {"formula": "Y3TaO7", "space_group": "C222_1", "lattice_lengths_A": [7.451, 10.467, 7.424], "face": "(010)", "cells_in_the_ending": 1, "outer_planes_before_relaxing": "O, Y₂ at 1.3 Å, O₅ at 2.5 Å (the cut goes through a plane of O₆, and leaves it partly filled, with O)", "on_the_relaxed_bare_face": "each element's outermost atom lies at a depth of 0.0 Å for O, 1.3 Å for Y and 3.5 Å for Ta", "hse06_gap_eV": 5.07, "r2scan_rvv10_gap_without_spin_orbit_coupling_eV": 4.06, "spin_orbit_coupling_included": true, "bare_ionisation_energy_eV": 7.04, "bare_electron_affinity_eV": 1.97}, "film": {"formula": "WSi2", "space_group": "I4/mmm", "lattice_lengths_A": [3.204, 3.204, 7.795], "face": "(001)", "cells_in_the_ending": 1, "outer_planes_before_relaxing": "Si, W at 1.3 Å, Si at 2.6 Å", "on_the_relaxed_bare_face": "each element's outermost atom lies at a depth of 0.0 Å for Si and 1.2 Å for W", "note": "The lattice lengths are the unstrained crystal's, and the bare levels the strained film's.", "bare_work_function_eV": 4.61}, "fit": "5 cells of WSi₂(001) on 1 of Y₃TaO₇(010), with [2-10] along [001], in 55.3 Å² and 133 atoms; the film is strained by +4.0% and +3.6% in the plane and −1.3% along its normal", "values": {"electron_barrier_eV": 1.98, "hole_barrier_eV": 3.09, "work_of_separation_J_per_m2": 1.26, "shortest_distance_across_A": 1.63, "interface_dipole_eV": 0.66}, "standard_errors": {}, "definitions": {"electron_barrier_eV": "The substrate's conduction edge less the Fermi level.", "hole_barrier_eV": "The Fermi level less the substrate's valence edge.", "work_of_separation_J_per_m2": "The energy to part the interface into two relaxed slabs, with the film still strained.", "shortest_distance_across_A": "The shortest distance between an atom of the substrate and one of the film.", "interface_dipole_eV": "How far joining raises the film's levels against the substrate's, from where a common vacuum level puts them."}, "search": ["the learned potential PET-MAD, with D3's dispersion, relaxed 32 placings, and has a work of separation of 1.30 J/m² for this one", "Y₃TaO₇ ends, before relaxing and in one cell of its face, in O, Y₂ at 1.3 Å, O₅ at 2.5 Å (the cut goes through a plane of O₆, and leaves it partly filled, with O)", "WSi₂ ends, before relaxing and in one cell of its face, in Si, W at 1.3 Å, Si at 2.6 Å"], "other_endings": [], "bonding": "shortest distance across 1.63 Å (Si–O, the film's atom first); contacts within 1.17 times their covalent radii and 0.7 Å of both atoms' shortest: Si–O 1.8 per nm² at 1.63 Å, Si–Y 3.6 per nm² at 3.13–3.49 Å, W–Y 1.8 per nm² at 3.85 Å", "structure": {"cell_A": [[7.424, 0.0, 0.0], [0.0, 7.451, 0.0], [0.0, 0.0, 48.0]], "symbols": "O Y Y O O O O O O Y Y Ta Ta O O O O O O O Y Y Y Y O O O O O O O Y Y Ta Ta O O O O O O O Y Y Y Y O O O O O O O Y Y Ta Ta O O O O O O O Y Y Y Y O O O O O O O Y Y Ta Ta O O O O O O Y Y O Si W Si Si W Si Si W Si Si W Si Si W Si Si W Si Si W Si Si W Si Si W Si Si W Si Si W Si Si W Si Si W Si Si W Si Si W Si", "substrate_atoms": 88, "positions_from_the_learned_potential_A": [[1.86, 7.44, 6.92], [1.82, 5.82, 8.2], [1.9, 1.61, 8.2], [1.86, 3.72, 8.94], [7.25, 5.87, 9.25], [3.88, 1.57, 9.24], [3.83, 5.86, 9.21], [7.31, 1.58, 9.2], [1.86, 7.45, 9.82], [3.6, 3.93, 10.47], [0.11, 3.52, 10.47], [3.77, 0.02, 10.38], [7.37, 7.42, 10.38], [5.57, 7.45, 11.15], [0.18, 1.53, 11.76], [3.53, 5.93, 11.76], [3.42, 1.3, 11.84], [0.3, 6.17, 11.85], [5.57, 3.73, 11.56], [1.85, 3.73, 11.82], [5.52, 1.73, 12.86], [5.62, 5.72, 12.86], [1.8, 1.94, 13.23], [1.91, 5.51, 13.23], [5.57, 0.0, 14.23], [1.86, 0.0, 14.33], [7.12, 2.35, 14.34], [4.02, 5.1, 14.34], [3.9, 2.2, 14.39], [7.24, 5.25, 14.39], [1.86, 3.73, 14.97], [3.71, 0.19, 15.68], [0.0, 7.26, 15.68], [3.71, 3.73, 15.68], [0.0, 3.72, 15.68], [5.57, 3.73, 16.38], [0.19, 5.25, 16.97], [3.52, 2.2, 16.97], [3.4, 5.1, 17.01], [0.31, 2.35, 17.01], [5.57, 0.0, 17.03], [1.86, 0.0, 17.13], [5.51, 5.46, 18.11], [5.62, 1.99, 18.11], [1.8, 5.72, 18.48], [1.91, 1.73, 18.48], [5.57, 3.73, 19.46], [1.86, 3.73, 19.56], [7.12, 6.08, 19.58], [4.02, 1.37, 19.58], [3.9, 5.93, 19.62], [7.24, 1.52, 19.62], [1.86, 0.0, 20.21], [3.71, 3.92, 20.91], [0.0, 3.53, 20.91], [3.71, 0.01, 20.91], [0.0, 7.44, 20.91], [5.57, 0.0, 21.62], [0.19, 1.52, 22.2], [3.52, 5.93, 22.2], [3.4, 1.37, 22.25], [0.31, 6.08, 22.25], [5.57, 3.73, 22.26], [1.86, 3.73, 22.37], [5.52, 1.8, 23.38], [5.61, 5.67, 23.31], [1.82, 2.01, 23.73], [1.92, 5.44, 23.72], [5.49, 7.43, 24.67], [1.86, 7.45, 24.96], [7.15, 2.27, 24.94], [4.02, 4.92, 24.68], [3.88, 2.23, 24.84], [7.22, 5.23, 24.82], [1.85, 3.75, 25.5], [3.79, 0.28, 26.09], [7.29, 7.24, 25.93], [3.69, 3.8, 26.22], [0.06, 3.72, 26.3], [5.57, 3.76, 26.82], [0.09, 5.41, 27.37], [3.61, 2.17, 27.39], [3.59, 5.47, 27.24], [0.19, 2.43, 27.67], [5.61, 0.14, 27.43], [5.55, 5.61, 28.33], [5.59, 2.03, 28.5], [4.92, 3.88, 29.5], [4.84, 4.02, 41.08], [5.58, 1.78, 39.9], [4.84, 4.02, 38.63], [5.59, 1.78, 37.35], [4.84, 4.02, 36.09], [5.59, 1.77, 34.82], [4.85, 4.02, 33.56], [5.59, 1.76, 32.29], [4.81, 3.99, 31.11], [6.33, 7.0, 41.08], [7.07, 4.76, 39.9], [6.33, 7.0, 38.63], [7.07, 4.76, 37.35], [6.33, 7.0, 36.09], [7.07, 4.76, 34.82], [6.34, 6.98, 33.5], [7.08, 4.76, 32.29], [6.35, 7.03, 30.95], [1.87, 5.51, 41.08], [2.61, 3.27, 39.9], [1.87, 5.51, 38.63], [2.62, 3.27, 37.35], [1.87, 5.51, 36.09], [2.62, 3.27, 34.82], [1.89, 5.51, 33.55], [2.6, 3.26, 32.3], [1.89, 5.5, 31.11], [3.36, 1.04, 41.08], [4.1, 6.26, 39.9], [3.36, 1.04, 38.63], [4.1, 6.25, 37.35], [3.36, 1.04, 36.09], [4.11, 6.26, 34.81], [3.37, 1.04, 33.53], [4.1, 6.25, 32.28], [3.39, 1.06, 31.04], [0.39, 2.53, 41.08], [1.13, 0.29, 39.9], [0.39, 2.53, 38.63], [1.13, 0.29, 37.35], [0.39, 2.53, 36.09], [1.13, 0.29, 34.81], [0.38, 2.51, 33.54], [1.14, 0.29, 32.26], [0.37, 2.52, 31.09]], "relaxed_positions_A": [[1.86, 7.44, 6.92], [1.82, 5.82, 8.2], [1.9, 1.61, 8.2], [1.86, 3.72, 8.94], [7.25, 5.87, 9.25], [3.88, 1.57, 9.24], [3.83, 5.86, 9.21], [7.31, 1.58, 9.2], [1.86, 7.45, 9.82], [3.6, 3.93, 10.47], [0.11, 3.52, 10.47], [3.77, 0.02, 10.38], [7.37, 7.42, 10.38], [5.57, 7.45, 11.15], [0.18, 1.53, 11.76], [3.53, 5.93, 11.76], [3.42, 1.3, 11.84], [0.3, 6.17, 11.85], [5.57, 3.73, 11.56], [1.85, 3.73, 11.82], [5.52, 1.73, 12.86], [5.62, 5.72, 12.86], [1.8, 1.94, 13.23], [1.91, 5.51, 13.23], [5.57, 0.0, 14.23], [1.86, 0.0, 14.33], [7.12, 2.35, 14.34], [4.02, 5.1, 14.34], [3.9, 2.2, 14.39], [7.24, 5.25, 14.39], [1.86, 3.73, 14.97], [3.71, 0.19, 15.68], [0.0, 7.26, 15.68], [3.71, 3.73, 15.68], [0.0, 3.72, 15.68], [5.57, 3.73, 16.38], [0.19, 5.25, 16.97], [3.52, 2.2, 16.97], [3.4, 5.1, 17.01], [0.31, 2.35, 17.01], [5.57, 0.0, 17.03], [1.86, 0.0, 17.13], [5.51, 5.46, 18.11], [5.62, 1.99, 18.11], [1.8, 5.72, 18.48], [1.91, 1.73, 18.48], [5.57, 3.73, 19.46], [1.86, 3.73, 19.56], [7.12, 6.08, 19.58], [4.02, 1.37, 19.58], [3.9, 5.93, 19.62], [7.24, 1.52, 19.62], [1.86, 0.0, 20.21], [3.71, 3.92, 20.91], [0.0, 3.53, 20.91], [3.71, 0.01, 20.91], [0.0, 7.44, 20.91], [5.57, 0.0, 21.62], [0.19, 1.52, 22.2], [3.52, 5.93, 22.2], [3.4, 1.37, 22.25], [0.31, 6.08, 22.25], [5.57, 3.73, 22.26], [1.86, 3.73, 22.37], [5.51, 1.79, 23.36], [5.61, 5.67, 23.31], [1.81, 2.02, 23.74], [1.91, 5.44, 23.73], [5.5, 7.43, 24.67], [1.85, 7.46, 24.95], [7.13, 2.33, 24.87], [4.02, 4.91, 24.66], [3.88, 2.23, 24.83], [7.23, 5.24, 24.81], [1.84, 3.75, 25.51], [3.79, 0.28, 26.09], [7.28, 7.25, 25.96], [3.68, 3.79, 26.21], [0.03, 3.73, 26.28], [5.55, 3.77, 26.85], [0.06, 5.41, 27.36], [3.61, 2.17, 27.37], [3.58, 5.46, 27.22], [0.17, 2.35, 27.56], [5.59, 0.13, 27.43], [5.52, 5.61, 28.35], [5.58, 2.03, 28.49], [5.0, 3.87, 29.58], [4.88, 3.93, 41.17], [5.63, 1.7, 39.99], [4.89, 3.93, 38.72], [5.63, 1.7, 37.44], [4.89, 3.93, 36.18], [5.63, 1.69, 34.9], [4.88, 3.94, 33.65], [5.67, 1.7, 32.33], [4.87, 3.92, 31.2], [6.37, 6.92, 41.17], [7.11, 4.68, 39.99], [6.37, 6.91, 38.72], [7.11, 4.68, 37.44], [6.37, 6.91, 36.18], [7.11, 4.68, 34.9], [6.38, 6.9, 33.58], [7.1, 4.71, 32.36], [6.33, 6.98, 31.05], [1.91, 5.42, 41.17], [2.66, 3.19, 39.99], [1.92, 5.42, 38.72], [2.66, 3.19, 37.44], [1.92, 5.42, 36.18], [2.66, 3.18, 34.89], [1.91, 5.42, 33.62], [2.67, 3.14, 32.34], [1.88, 5.42, 31.19], [3.4, 0.95, 41.17], [4.14, 6.17, 39.99], [3.4, 0.95, 38.72], [4.14, 6.17, 37.44], [3.4, 0.95, 36.18], [4.15, 6.18, 34.9], [3.41, 0.96, 33.58], [4.12, 6.16, 32.33], [3.5, 0.93, 31.06], [0.43, 2.44, 41.17], [1.17, 0.21, 39.99], [0.43, 2.44, 38.72], [1.18, 0.21, 37.44], [0.43, 2.44, 36.18], [1.17, 0.21, 34.9], [0.43, 2.44, 33.61], [1.18, 0.2, 32.37], [0.47, 2.39, 31.16]], "largest_force_eV_per_A": 0.07}, "notes_on_the_results": {"warnings": ["Y₃TaO₇'s bare levels, and so the dipole, are those of its partly filled plane, and may be far from a real surface's. So may the line-up, where the crystals hardly bond."]}, "run_times": ["structure search with the learned potential PET-MAD and D3 (133 atoms): 271 s on 16 vCPUs (AMD EPYC).", "r²SCAN+rVV10 potentials and edges of a bulk crystal in our DFT code (22 atoms): 15 s on 16 vCPUs (AMD EPYC).", "HSE06 band edges of a bulk crystal in our DFT code (22 atoms): 13 s on 60 vCPUs (AMD EPYC).", "r²SCAN+rVV10 relaxation of a slab in our DFT code, 3 runs (45 to 133 atoms): 28 to 292 s each on 16 vCPUs (AMD EPYC, Intel Xeon).", "r²SCAN+rVV10 single point of a slab in our DFT code, 3 runs (45 to 133 atoms): 15 to 115 s each on 16 vCPUs (AMD EPYC)."]}